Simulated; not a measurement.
{"property": "nucleation of a metal on a surface: a small cluster, flat against heaped", "metal": "Mo", "atoms": 6, "substrate": "bare monoclinic HfO₂(-111)", "series": ["Mo clusters on bare monoclinic HfO₂(-111), by the number of atoms", "Clusters of 6 atoms on bare monoclinic HfO₂(-111), by the metal", "Clusters of 6 Mo atoms, by the substrate"], "slab": "The slab was cut from the bulk crystal, with 3 trilayers, of which the lowest is held. Its back is bare and relaxed. Its cell has 108 atoms.", "method": "Plane-wave PAW DFT, with a dipole correction, a 2×2 k-mesh and 0.03 eV of Gaussian smearing, from which the energies are extrapolated to none. r²SCAN+rVV10 (cutoff 570 eV) chose the structures. PBEsol (510 eV) and rev-vdW-DF2 (510 eV) relaxed those again wherever they give a value, with no wider search. All are on r²SCAN+rVV10's lattice. HSE06+D3(BJ) (510 eV) gives single points on r²SCAN+rVV10's structures. In the DFT code each final energy had a search for lower electronic states with collinear spins, which doesn't try every magnetic order. There is no spin–orbit, zero-point or thermal term, and no vibrations were calculated. The free atom is in each method's lowest state, which needn't be the real atom's.", "search": "The learned potentials PET-MAD-S v1.6.0 and PET-OMat-S v1.0.0 (with D3) and a third one relaxed 550 random, grown and altered starts, and any that split or came within 4.3 Å of its periodic image was dropped. r²SCAN+rVV10 at 450 eV on a 1×1 k-mesh shifted off Γ began to relax 24 of their low structures, and went on with 4, of which 2 had the full settings. A potential also chose some of the relaxations' steps, but every structure here ends on DFT's own forces (at most 0.06 eV/Å, or 0.08 in the other relaxed methods).", "definitions": "A cluster is heaped if an atom sits on top of others, or stands over 1.2 Å above one and clearly further from the slab, so an upright one counts. Any other is called flat, and can be tilted, puckered or even three-dimensional. Either may be a saddle. One under which a bond of the slab has parted counts apart, as reacted. Reactions, alloying and defects weren't searched for. But for their difference, the energies are of the lower of flat and heaped, and a positive binding is a gain.", "known_errors": "This method missed our own marks against measurements. In r²SCAN+rVV10, dimers' binding on metals had a median error of 47% (0.09 eV; always guessing the measured median gives 34%), too strong in 6 of 14, with the right sign in 10 of 11 changes over 0.1 eV. Lone atoms' binding, nearly all on metals, had a median error of 26% (0.53 eV; always guessing the measured median gives 15%), too strong in 21 of 26, with the right sign in 48 of 62 changes over 0.1 eV. Whether the flat cluster of six is the lower gave the observed wetting in 50 of 59 pairs, and wrongly said 'wets' in 9 and 'does not wet' in 0, while guessing that metals alone are wetted gets 50. No nitride, silica or passivated face was among these. A search of twice the effort from another seed, on 25 random pairs of this sort, ended over 0.1 eV lower for 8 of 129 structures and as much higher for 1 (by at most 1.2 eV, or 11% of that one's binding against free atoms). It found 6 forms that the first hadn't, and missed 3. With a denser mesh (and a metal one layer thicker) or a wider sheet, the binding per atom of 12 clusters of four against free atoms moved by at most 0.09 eV (2%). Heaped less flat moved by at most 0.11 eV (10% of its mean size), but for one case whose new search missed the lowest heap, by 2.0 eV.", "doubts": ["Some of these results are doubtful; see the notes after them."], "energies_eV": {"heaped less flat, for the whole cluster (positive if flat is lower)": {"r²SCAN+rVV10": -1.33, "PBEsol": -1.66, "rev-vdW-DF2": -1.4, "HSE06+D3(BJ)": -0.91}, "binding per atom, against lone adatoms": {"r²SCAN+rVV10": 2.52, "PBEsol": 3.43, "rev-vdW-DF2": 3.16, "HSE06+D3(BJ)": 2.26}, "binding of the last atom, against a lone adatom": {"r²SCAN+rVV10": 3.3, "PBEsol": 4.42, "rev-vdW-DF2": 4.16}, "energy per atom over the bulk metal": {"r²SCAN+rVV10": 2.29, "PBEsol": 2.26, "rev-vdW-DF2": 2.17}, "binding per atom, against free atoms": {"r²SCAN+rVV10": 3.7, "PBEsol": 4.86, "rev-vdW-DF2": 4.59, "HSE06+D3(BJ)": 3.56}, "binding against two clusters, of 4 and 2 atoms": {"r²SCAN+rVV10": 3.25, "PBEsol": 3.58, "rev-vdW-DF2": 3.42, "HSE06+D3(BJ)": 2.93}, "binding against two clusters, of 3 and 3 atoms": {"r²SCAN+rVV10": 3.64, "PBEsol": 4.0, "rev-vdW-DF2": 3.85}}, "agreement_on_the_sign": {"heaped less flat, for the whole cluster (positive if flat is lower)": "all 4 methods agree", "binding per atom, against lone adatoms": "all 4 methods agree"}, "structures_in_r²SCAN+rVV10": {"surface_cell_ang": [[11.87, 0.0], [-4.94, 11.03]], "flat": {"shape": "planar", "raised_atoms": 0, "distances_between_neighbours_ang": [2.12, 2.23, 2.39, 2.4, 2.48, 2.54, 2.54, 2.75, 2.77], "each_atom's_nearest_in_the_slab_ang": ["O 2.21", "O 2.07", "O 2.06", "O 2.08", "Hf 2.74", "O 2.20"], "heights_over_the_clean_slab's_highest_atom_but_H_ang": [1.43, 1.23, 1.83, 1.52, 1.48, 1.58], "largest_move_of_a_slab_atom_but_H_ang": 0.4, "bader_charge_e": 0.82, "atoms'_Hirshfeld_moments_muB": [0.0, 0.0, 0.0, -0.9, 0.0, 0.7], "moment_of_the_cell_muB": 0.0, "highest_filled_and_lowest_empty_level_on_the_mesh_from_the_vacuum_eV": [-4.11, -3.39], "binding_within_the_cluster_lifted_off_and_frozen_eV": 12.93, "binding_of_that_frozen_cluster_to_the_slab_eV": 7.94, "distance_to_its_periodic_image_ang": 8.1, "atoms_from_its_middle_ang": ["Mo 0.51 2.45 -0.08", "Mo 0.56 -0.29 -0.28", "Mo 2.32 1.21 0.32", "Mo -1.86 -1.61 0.00", "Mo -1.50 0.91 -0.03", "Mo -0.02 -2.67 0.07"], "nearest_slab_atoms_ang": ["O 3.34 1.00 -1.45", "O 0.85 -0.15 -2.33", "O -2.97 -2.63 -1.42", "O -0.05 -3.79 -1.82", "O 0.64 3.87 -1.77", "Hf -1.30 0.38 -2.71", "Hf 1.74 1.91 -2.49", "Hf 1.23 -2.18 -2.63", "O -2.51 2.16 -2.88", "O -3.30 -0.23 -2.74"]}, "heaped": {"shape": "three-dimensional", "raised_atoms": 3, "distances_between_neighbours_ang": [2.23, 2.25, 2.3, 2.36, 2.37, 2.46, 2.5, 2.75, 2.77, 2.81, 2.88, 2.91], "each_atom's_nearest_in_the_slab_ang": ["O 2.13", "O 2.18, O 2.31", "O 2.24, O 2.31", "Hf 3.64", "O 4.58", "O 3.84"], "heights_over_the_clean_slab's_highest_atom_but_H_ang": [1.23, 0.85, 0.96, 2.43, 3.6, 2.79], "largest_move_of_a_slab_atom_but_H_ang": 0.32, "bader_charge_e": 0.71, "atoms'_Hirshfeld_moments_muB": [0.0, 0.0, 0.0, 0.0, 0.0, 0.0], "moment_of_the_cell_muB": 0.0, "highest_filled_and_lowest_empty_level_on_the_mesh_from_the_vacuum_eV": [-3.64, -2.7], "binding_within_the_cluster_lifted_off_and_frozen_eV": 14.8, "binding_of_that_frozen_cluster_to_the_slab_eV": 7.4, "distance_to_its_periodic_image_ang": 8.9, "atoms_from_its_middle_ang": ["Mo 1.51 -0.71 -0.74", "Mo -0.35 1.46 -1.13", "Mo -0.59 -1.43 -1.02", "Mo -1.63 0.24 0.45", "Mo 0.09 -0.74 1.62", "Mo 0.96 1.17 0.81"], "nearest_slab_atoms_ang": ["O 2.71 -1.05 -2.46", "O -0.39 3.48 -1.95", "O -0.96 -3.44 -1.93", "O -1.33 -1.18 -3.19", "O -0.52 1.30 -3.42", "Hf 0.66 -0.47 -3.36", "Hf -2.52 0.63 -3.06", "Hf 0.85 2.89 -3.52", "Hf -2.64 -2.78 -2.94", "O -3.09 2.78 -2.52"]}}, "states_in_HSE06+D3(BJ)": {"flat": {"moment_of_the_cell_muB": 0.0, "highest_filled_and_lowest_empty_level_on_the_mesh_from_the_vacuum_eV": [-4.17, -3.04]}, "heaped": {"moment_of_the_cell_muB": 0.0, "highest_filled_and_lowest_empty_level_on_the_mesh_from_the_vacuum_eV": [-3.82, -2.36]}, "clean slab": {"band_edges_from_the_vacuum_on_a_2x2_mesh_through_Gamma_eV": [-7.52, -1.91]}, "D3's_part_of_heaped_less_flat_which_can_jump_with_coordination_eV": 0.66}, "lone_adatom": {"binding_against_the_free_atom_eV": {"r²SCAN+rVV10": 1.18, "PBEsol": 1.43, "rev-vdW-DF2": 1.43, "HSE06+D3(BJ)": 1.3}, "in_r²SCAN+rVV10": {"each_atom's_nearest_in_the_slab_ang": ["O 1.99"], "heights_over_the_clean_slab's_highest_atom_but_H_ang": [1.19], "largest_move_of_a_slab_atom_but_H_ang": 0.34, "bader_charge_e": 0.29, "atoms'_Hirshfeld_moments_muB": [3.8], "moment_of_the_cell_muB": 4.0, "highest_filled_and_lowest_empty_level_on_the_mesh_from_the_vacuum_eV": [-3.96, -2.76]}}, "free_atom's_unpaired_electrons": {"r²SCAN+rVV10": 6.0, "PBEsol": 6.0, "rev-vdW-DF2": 6.0, "HSE06+D3(BJ)": 6.0}, "bulk_metal_cohesive_energy_eV": {"r²SCAN+rVV10": 5.99, "PBEsol": 7.12, "rev-vdW-DF2": 6.76}, "clean_slab_in_r²SCAN+rVV10": {"band_edges_from_the_vacuum_on_a_2x2_mesh_through_Gamma_eV": [-6.84, -2.35]}, "other_runs": "Those of the lone adatom, the clean slab and the other references are in this pair's record of two atoms, and each smaller cluster's in its own.", "notes_on_the_results": {"doubts": ["With 1 Mo a reacted structure lies lower in r²SCAN+rVV10, so the intact ones that the energies use are only metastable."]}, "run_times": ["relaxations with a learned potential, and not DFT, 5 runs (114 atoms): 1 to 25 s each on one shared H100.", "search for a cluster's structures on the learned potential PET-MAD-S v1.6.0 (114 atoms): 1,553 s on 8 vCPUs (AMD EPYC).", "search for a cluster's structures on the learned potential PET-OMat-S v1.0.0 (114 atoms): 798 s on 8 vCPUs (AMD EPYC).", "r²SCAN+rVV10 points of a first look at a cluster, in the DFT code, 9 runs (114 atoms): 416 to 978 s each on 8 vCPUs (AMD EPYC).", "r²SCAN+rVV10 points of a first look at a cluster (first steps chosen on PET-OMat-S v1.0.0, corrected to them), in the DFT code, 6 runs (114 atoms): 442 to 680 s each on 8 vCPUs (AMD EPYC).", "r²SCAN+rVV10 points of a first look at a cluster (first steps chosen on PET-OMat-S v1.0.0, corrected to them), in the DFT code (114 atoms): 613 s on 16 vCPUs (AMD EPYC).", "r²SCAN+rVV10 points of a first look at a cluster (first steps chosen on PET-MAD-S v1.6.0, corrected to them), in the DFT code, 8 runs (114 atoms): 558 to 931 s each on 8 vCPUs (AMD EPYC).", "r²SCAN+rVV10 points that relax a cluster, in the DFT code (114 atoms): 699 s on 8 vCPUs (AMD EPYC).", "r²SCAN+rVV10 points that relax a cluster (first steps chosen on PET-MAD-S v1.6.0, corrected to them), in the DFT code, 3 runs (114 atoms): 111 to 1,302 s each on 8 vCPUs (AMD EPYC).", "r²SCAN+rVV10 points that relax a cluster, with the search for lower states, in the DFT code (114 atoms): 2,727 s on 16 vCPUs (AMD EPYC).", "r²SCAN+rVV10 points that relax a cluster, with the search for lower states (first steps chosen on PET-MAD-S v1.6.0, corrected to them), in the DFT code (114 atoms): 1,191 s on 16 vCPUs (AMD EPYC).", "PBEsol points that relax a cluster, with the search for lower states, in the DFT code (114 atoms): 610 s on 16 vCPUs (AMD EPYC).", "rev-vdW-DF2 points that relax a cluster, with the search for lower states, in the DFT code (114 atoms): 623 s on 16 vCPUs (AMD EPYC).", "HSE06+D3(BJ) single point of a cluster on its slab, with the search for lower states, in the DFT code (114 atoms): 247 s on one H100.", "r²SCAN+rVV10 single points of a cluster lifted off its slab, with the search for lower states, in the DFT code, 2 runs (6 atoms): 227 to 252 s each on 8 vCPUs (AMD EPYC).", "PBEsol points that relax a cluster, with the search for lower states (first steps chosen on PET-MAD-S v1.6.0, corrected to them), in the DFT code (114 atoms): 354 s on 16 vCPUs (AMD EPYC).", "rev-vdW-DF2 points that relax a cluster, with the search for lower states (first steps chosen on PET-MAD-S v1.6.0, corrected to them), in the DFT code (114 atoms): 397 s on 16 vCPUs (AMD EPYC).", "HSE06+D3(BJ) single point of a cluster on its slab, with the search for lower states, in the DFT code (114 atoms): 201 s on one H200."]}